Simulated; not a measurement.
{"property": "how strain changes a point defect's energies", "host": "SiGe ordered as zinc blende", "formula": "SiGe", "defect": "an interstitial W", "symbol": "W_i", "method": "Plane-wave PAW DFT, in a supercell of 256 sites with one k-point away from Γ, Gaussian smearing of 0.01 eV and no symmetry, at 0 K and without vibrations, dispersion or spin–orbit coupling. Each charge starts from its own lowest site, structure and spin, which a search of many sites, rebonded shapes and random moves had found in r²SCAN and HSE06, without strain. HSE06 relaxed the atoms to 0.005 eV/Å without strain, and to 0.01 at each strain of the series. DD-r²SCAN and r²SCAN each moved the atoms again, without strain. Each method has its own lattice and elastic constants, and its cutoff's middle is 390 eV in HSE06, 450 eV in DD-r²SCAN and 450 eV in r²SCAN. DD-r²SCAN is a dielectric-dependent global hybrid on r²SCAN, whose 7.7% of exact exchange is the inverse of r²SCAN's optical permittivity. G₀W₀ gives only the slope of the host's gap, on r²SCAN's orbitals and lattice and among 6×6×6 k-points. Each relaxed cell was searched for lower electronic states, with an open shell's net spin held. A strained one starts from the unstrained structure and magnetic order, so another form may come lower under strain. Dipoles come from the stress less the perfect supercell's, averaged over the defect's own symmetry. Charged formation energies have Kumagai and Oba's correction, with r²SCAN's static permittivity and its slope in the strain. Their dipoles take the band edge's own slope, in place of the program's estimated offset.", "known_error": "Against measurements, and as a share of their mean size, HSE06 missed the volumes of 12 dopants in Si, Ge, GaAs and diamond by 20% on average, the pressure shifts of 16 levels in Si, Ge, GaAs and InP by 19%, and the traceless dipoles of 6 defects in Si and diamond by 26%, with every clear sign right. Most of those levels' shifts are largely the band's own. No other host was checked, and so no oxide or nitride.", "definitions": "Strain and stress are positive in tension. The conventional cell's a lies along x and its b in the plane of x and y, and tensors are listed as xx, yy, zz, yz, xz and xy. The elastic dipole is minus the formation energy's slope in the strain, with the atoms' chemical potentials fixed. The relaxation volume is that energy's slope in the pressure, where 1 Å³ is 6.24 meV/GPa. It's the crystal's change of volume at a fixed number of sites. An atom's listed neighbours are only its nearest, and may leave out bonds that are over about a tenth longer. A charged defect's values depend on where its electrons go, and have the Fermi level tied to the valence band's top unless they name the conduction band. Where a strain splits either edge, dipoles and slopes take its mean, while the series takes the highest valence state and the lowest conduction one. Under biaxial strain the crystal is a film on the named plane with a free face, and under uniaxial stress a bar along the named direction with free sides, both by linear elasticity. Slopes are for the printed orientation under each equivalent plane or direction. The series takes at each sign the one that lowers the energy most, as if the defect could turn. Each charge is oriented and turned by itself, so the difference of two charges' printed slopes needn't be a level's.", "notes": [], "host_crystal": {"space_group": "F-43m", "a_b_c_Å": {"HSE06": [5.551, 5.551, 5.551], "DD-r²SCAN": [5.539, 5.539, 5.539], "r²SCAN": [5.547, 5.547, 5.547]}, "volume_per_atom_Å3": {"HSE06": 21.38, "DD-r²SCAN": 21.24, "r²SCAN": 21.33}, "bulk_modulus_GPa": {"HSE06": 85, "DD-r²SCAN": 87, "r²SCAN": 84}, "elastic_constants_in_HSE06_GPa": {"C11": 150, "C12": 53, "C44": 76}, "band_gap_eV": {"HSE06": 1.1, "DD-r²SCAN": 1.08, "r²SCAN": 0.77}, "gap_under_pressure_meV_per_GPa": {"HSE06": -17.6, "DD-r²SCAN": -16.5, "r²SCAN": -17.5, "G₀W₀": -11.4}, "dipole_to_add_per_unit_charge_for_the_conduction_band_in_HSE06_eV": [-1.5, -1.5, -1.5, 0.0, 0.0, 0.0]}, "states": [{"charge": 1, "net_spin_μB": 1, "structure_in_HSE06": {"point_group_within_0.04_Å": "3m", "in_words": "One W lies between the sites, with 4 Si at 2.45 to 2.54 Å and 6 Ge at 2.80 to 2.87 Å. The largest moments, in μB, are 0.42 on W.", "nearest_atoms_Å": ["W 0.00 0.00 0.00", "Si 1.44 -1.37 -1.44", "Si -1.37 1.44 -1.44", "Si 1.44 1.44 1.37", "Si -1.47 -1.46 1.47", "Ge -0.03 -2.80 0.03", "Ge -2.80 -0.03 0.03", "Ge -0.03 -0.03 2.80", "Ge 0.01 0.01 -2.87", "Ge 2.87 0.01 -0.01", "Ge 0.01 2.87 -0.01"]}, "Bader_charges_and_volumes_in_HSE06": "W +0.14 e and 19.2 Å³; the perfect host's Ge -0.29 e and 23.2 Å³; the perfect host's Si +0.29 e and 19.6 Å³", "elastic_dipole_eV": {"HSE06": [3.6, 3.6, 3.6, -0.2, -0.2, 0.2], "DD-r²SCAN": [3.9, 3.9, 3.9, -0.2, -0.2, 0.2], "r²SCAN": [3.9, 3.9, 3.9, 0.0, 0.0, 0.0]}, "relaxation_volume_Å3": {"HSE06": 6.8, "DD-r²SCAN": 7.3, "r²SCAN": 7.4}, "relaxation_volume_with_the_Fermi_level_at_the_conduction_band_Å3": {"HSE06": 4.0, "DD-r²SCAN": 4.6, "r²SCAN": 4.6}, "slopes_of_the_formation_energy": {"meV_per_%_of_biaxial_strain": {"(0 0 1), (0 1 0), (1 0 0)": {"HSE06": -47, "DD-r²SCAN": -51, "r²SCAN": -51}}, "meV_per_%_of_strain_under_uniaxial_stress": {"[1 1 0], [1 0 -1], [0 1 -1]": {"HSE06": -25, "DD-r²SCAN": -26, "r²SCAN": -25}, "[1 -1 0], [0 1 1], [1 0 1]": {"HSE06": -20, "DD-r²SCAN": -23, "r²SCAN": -24}}}}, {"charge": 0, "net_spin_μB": 0, "structure_in_HSE06": {"point_group_within_0.04_Å": "-43m", "in_words": "One W lies between the sites, with 4 Si at 2.45 Å and 6 Ge at 2.83 Å.", "nearest_atoms_Å": ["W 0.00 0.00 0.00", "Si 1.41 -1.41 -1.42", "Si -1.42 1.41 -1.42", "Si -1.42 -1.42 1.41", "Si 1.41 1.41 1.41", "Ge 0.00 0.00 -2.83", "Ge 0.00 -2.83 0.00", "Ge 2.83 0.00 0.00", "Ge -2.83 0.00 0.00", "Ge 0.00 2.83 0.00", "Ge 0.00 0.00 2.83"]}, "Bader_charges_and_volumes_in_HSE06": "W +0.02 e and 19.4 Å³", "elastic_dipole_eV": {"HSE06": [2.3, 2.3, 2.3, 0.0, 0.0, 0.0], "DD-r²SCAN": [2.7, 2.7, 2.7, 0.0, 0.0, 0.0], "r²SCAN": [2.7, 2.7, 2.7, 0.0, 0.0, 0.0]}, "relaxation_volume_Å3": {"HSE06": 4.3, "DD-r²SCAN": 4.9, "r²SCAN": 5.1}, "slopes_of_the_formation_energy": {"meV_per_%_of_biaxial_strain": {"(0 0 1), (0 1 0), (1 0 0)": {"HSE06": -30, "DD-r²SCAN": -35, "r²SCAN": -35}}, "meV_per_%_of_strain_under_uniaxial_stress": {"[1 1 0], [1 -1 0], [1 0 -1], [0 1 1], [0 1 -1], [1 0 1]": {"HSE06": -14, "DD-r²SCAN": -17, "r²SCAN": -17}}}}], "levels": [{"transition": "(+1/0)", "above_the_valence_band_eV": {"HSE06": 0.31, "DD-r²SCAN": 0.26, "r²SCAN": 0.1}, "growth_of_its_distance_from_the_valence_band_meV_per_GPa": {"HSE06": -15, "DD-r²SCAN": -15, "r²SCAN": -15}, "growth_of_its_distance_from_the_conduction_band_meV_per_GPa": {"HSE06": -2, "DD-r²SCAN": -2, "r²SCAN": -3}}], "agreement_of_the_methods": "Each of the defect's volumes and slopes has 3 methods. Of the 9 that aren't close to zero, they agree on every sign, and their range is a median 14% of the largest size. They agree on the order of the charges' volumes.", "series_in_HSE06": {"hydrostatic_pressure": {"volume_change_%": [-1.5, 0.0, 1.5], "pressure_GPa": [1.32, 0.0, -1.23], "band_gap_eV": [1.074, 1.096, 1.118], "charge_+1": {"change_in_formation_energy_meV": [56, 0, -51], "the_same_at_the_conduction_band_meV": [34, 0, -30], "mean_distance_from_W_to_its_4_nearest_Si_Å": [2.463, 2.47, 2.476]}, "charge_0": {"change_in_formation_energy_meV": [37, 0, -33], "mean_distance_from_W_to_its_4_nearest_Si_Å": [2.444, 2.45, 2.456]}, "(+1/0)_above_the_valence_band_eV": [0.286, 0.305, 0.324]}, "biaxial_strain_on_(0 0 1)_unless_another_is_named": {"strain_%": [-2.0, -1.0, 0.0, 1.0, 2.0], "stress_GPa": [-3.53, -1.71, 0.0, 1.6, 3.09], "volume_change_per_unit_strain": 1.29, "band_gap_eV": [0.855, 0.977, 1.096, 0.923, 0.755], "rise_of_the_valence_top_beyond_its_mean_slope_meV": [99, 47, 0, 88, 174], "what_spin–orbit_coupling_would_add_to_that_rise_meV": [1, 0, 0, -29, -40], "charge_+1": {"change_in_formation_energy_meV": [197, 95, 0, 43, 87], "the_same_at_the_conduction_band_meV": [-44, -24, 0, -130, -254], "mean_distance_from_W_to_its_4_nearest_Si_Å": [2.459, 2.464, 2.47, 2.475, 2.481]}, "charge_0": {"change_in_formation_energy_meV": [69, 32, 0, -28, -51], "mean_distance_from_W_to_its_4_nearest_Si_Å": [2.44, 2.445, 2.45, 2.455, 2.46]}, "(+1/0)_above_the_valence_band_eV": [0.177, 0.242, 0.305, 0.234, 0.167]}, "uniaxial_stress_along_[1 1 0]_unless_another_is_named": {"strain_%": [-1.0, 0.0, 1.0], "stress_GPa": [-1.62, 0.0, 1.55], "volume_change_per_unit_strain": 0.62, "band_gap_eV": [0.991, 1.096, 1.006], "rise_of_the_valence_top_beyond_its_mean_slope_meV": [71, 0, 42], "what_spin–orbit_coupling_would_add_to_that_rise_meV": [-24, 0, -8], "charge_+1": {"direction": ["[1 -1 0]", null, "[1 1 0]"], "change_in_formation_energy_meV": [90, 0, 15], "the_same_at_the_conduction_band_meV": [-15, 0, -76], "mean_distance_from_W_to_its_4_nearest_Si_Å": [2.468, 2.47, 2.474]}, "charge_0": {"change_in_formation_energy_meV": [12, 0, -16], "mean_distance_from_W_to_its_4_nearest_Si_Å": [2.448, 2.45, 2.453]}, "(+1/0)_above_the_valence_band_eV": [0.228, 0.305, 0.274]}}, "run_times": ["HSE06 relaxation and search for lower states of the perfect supercell, in the DFT code (256 atoms): 55 s on one H200.", "HSE06 relaxation and search for lower states, in the DFT code, 2 runs (257 atoms): 64 to 82 s each on one H200.", "HSE06 relaxations and searches for lower states under strain of the perfect supercell, in the DFT code, 4 runs (256 atoms): 92 to 180 s each on one H200.", "HSE06 relaxations and searches for lower states under strain, in the DFT code, 2 runs (257 atoms): 454 to 558 s each on one H200.", "DD-r²SCAN relaxation and search for lower states of the perfect supercell, in the DFT code (256 atoms): 74 s on one H200.", "DD-r²SCAN relaxation and search for lower states, in the DFT code, 2 runs (257 atoms): 80 to 103 s each on one H200.", "r²SCAN relaxation and search for lower states of the perfect supercell, in the DFT code (256 atoms): 131 s on 32 vCPUs (AMD EPYC).", "r²SCAN relaxation and search for lower states, in the DFT code, 2 runs (257 atoms): 441 to 473 s each on 32 vCPUs (AMD EPYC, Intel Xeon)."]}